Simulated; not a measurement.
{"formula": "Eu3(BH4)3(BO3)", "space_group": "Cmc2_1", "property": "magnetic ground state among collinear orders", "method": {"name": "r²SCAN", "program": "dft", "known_error": "On compounds whose moments are Eu's in our tests, it told rightly whether a magnet has a net moment or is an antiferromagnet in 40 of 65, gave a net moment to 25 of the 51 antiferromagnets, and gave moments to all 6 that have no magnetic order. Its competing phases and elements may have used any of our builds. Put on one zero, their energies agreed within 0.13 meV per atom in nine of ten, but about one magnetic run in fifty ended in another state."}, "notes": ["The moments are spins alone, and a site's is that within a sphere whose radius is about 0.4 of its atom's shortest bond.", "A label such as Eu1 counts that element's sites, in the structure's order.", "r²SCAN can make the volume of a compound of divalent Eu 5% too small.", "r²SCAN puts europium's filled 4f states too high, so the real gap may be much wider than r²SCAN's."], "caution": "Some of these results are doubtful; see the notes after them.", "structure": {"cell": {"a": 9.239, "b": 8.352, "c": 12.326}, "sites": [["Eu", "4a", 0, 0.0598, 0], ["Eu", "8b", 0.2356, 0.2233, 0.2647], ["H", "4a", 0, 0.3622, 0.7916], ["H", "4a", 0, 0.4064, 0.3271], ["H", "8b", 0.1061, 0.4856, 0.1942], ["H", "8b", 0.1255, 0.2361, 0.4539], ["H", "8b", 0.1637, 0.3232, 0.9746], ["H", "8b", 0.1913, 0.128, 0.5891], ["H", "8b", 0.2413, 0.3567, 0.5592], ["B", "4a", 0, 0.0048, 0.2745], ["B", "4a", 0, 0.4978, 0.7522], ["B", "8b", 0.2251, 0.2247, 0.5184], ["O", "4a", 0, 0.1185, 0.1933], ["O", "8b", 0.129, 0.0421, 0.8208]], "relaxed_in": "r²SCAN", "starting_structure": "a guess, made by putting other elements into another crystal's structure, and relaxing or resizing it with learned potentials"}, "values": {"magnetic_order": "ferromagnetic", "kind_of_order_is_decided_in_this_method": true, "net_moment_μB_per_formula_unit": 21.0, "magnetisation_T": 1.03, "site_moments_μB": {"Eu1": 6.72, "Eu2": 6.71}, "list_of_orders": [{"order": "parallel spins", "energy_meV_per_magnetic_atom": 0}, {"order": "spins opposed in half of the Eu1–Eu2 pairs at 4.15 Å, half at 4.20 Å and none of the Eu2–Eu2 pairs at 6.18 Å", "energy_meV_per_magnetic_atom": 1.4}, {"order": "spins opposed in none of the Eu1–Eu2 pairs at 4.15 Å, all at 4.20 Å and all of the Eu2–Eu2 pairs at 6.18 Å", "energy_meV_per_magnetic_atom": 1.5}, {"order": "spins opposed in all of the Eu1–Eu2 pairs at 4.15 Å, none at 4.20 Å and all of the Eu2–Eu2 pairs at 6.18 Å", "energy_meV_per_magnetic_atom": 1.9}]}, "ground_state": {"method": "r²SCAN", "program": "dft", "energy_above_hull_meV_per_atom": 0}, "notes_on_the_results": {"notes": ["By their coarse meshes of k-points, the list's energies can be several meV off.", "This is the lowest state found from 18 collinear starts. The list's distances and energies, per Eu, are from rougher runs with fewer k-points, on the structure relaxed from parallel spins. With the full k-points, and relaxed only where that promised a gain, the best other state lies 1.4 meV per Eu higher. The list leaves out further states, from +1.7 up."]}}